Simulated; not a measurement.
{"reaction": "Pt(acac)2 + AlCl3 → Pt(acac)Cl + Al(acac)Cl2", "what": "Exchange of ligands in the gas: acac on Pt changes places with Cl on the Al of AlCl3.", "abbreviations": {"acac": "acetylacetonate, C5H7O2"}, "about": "One reaction of two uncharged molecules in the gas. The first is a precursor for atomic layer or chemical vapour deposition, a fragment of one or the product of its earlier exchanges, and the other a co-reactant, etchant, by-product or radical that it may meet. Such reactions run where doses overlap, and are only analogues of those on a surface. The reaction was listed by rule, so the same pair may react faster in another way, and its molecules may never have been made. Each is taken as a monomer, though some, such as BH3 and many of Al's, dimerise. Formulas show which atoms are joined, and no multiple bonds.", "method": {"program": "PySCF 2.15.1, in Gaussian basis sets with density fitting. Elements beyond Kr have scalar-relativistic core potentials, and lighter ones no relativity.", "search": "The learned potential OrbMol-v2 searched each molecule's shapes, conformers and spins. It sought the path from random guesses with the bonds half made, and by drawing the free molecules together, and followed each saddle down on both sides. Isomers of one complex are taken to interconvert freely.", "structures": "The lowest few forms of each molecule and the lowest path's saddles were relaxed in ωB97X-D3(BJ), in def2-TZVP with def2-SVP on C and H. So were that path's intermediates, and the reactants' complex and the deepest one where the potential binds them by over 34 kJ/mol, in one whole spin. That functional also gave the harmonic vibrations (by finite differences), the dipoles, the Mayer bond orders and the Hirshfeld charges, whose free atoms are spherical, spin-restricted Hartree–Fock ones.", "energies": "Single points on those structures in def2-TZVPD, with no counterpoise correction. ωB97M-V is the main method, and each molecule has the spin that is lowest in it. Open shells are unrestricted, and so is a singlet saddle, pair's complex or molecule with a partly filled d shell, where ωB97X-D3(BJ) finds that lower. Those states were tested for stability only in that functional, from which the others start. The d⁰ molecules of Cr, Ru and Os were tested too, unless a doubt says otherwise, but are taken as open shells only where all four functionals prefer that by 8 kJ/mol or more, since exact exchange favours it. Other singlet molecules are restricted and untested. r²SCAN has no exact exchange, and usually puts barriers too low. Spin–orbit coupling is left out, but for the levels of free O, OH and halogen atoms, which are from separate first-order PBE0 runs in our DFT code.", "thermal_terms": "Ideal gases at 1 bar, of rigid rotors with unscaled harmonic vibrations, each in one conformer. The entropy of modes under about 100 cm⁻¹ is damped by Grimme's formula. All the methods share these terms.", "rates": "Transition-state theory from the free reactants over each saddle, with Eckart's tunnelling. That is in series with their meeting, as hard spheres 5 Å across, and with the products' parting, by detailed balance with such a meeting (or for a single product, with its falling apart at kT/h). They're forward rates, in the limit of high pressure, with any complex in a steady state. An error of 10 kJ/mol changes one eightfold at 300 °C. The shared entropies' error can be tenfold too, and isn't in the spread."}, "known_errors": ["Against measurements on small molecules, ωB97M-V missed three of our five marks. Its reaction enthalpies are off by 7 kJ/mol on average (8%) in 27 cases with no transition metal, which passed, and by 20 (24%) in 14 with one, which missed. Its 16 rates of abstraction are off threefold on average, which passed. Its 12 other rates are off twentyfold, and their changes between like cases by 106%, which missed. The worst are its only two of transition metals: Ti(NMe2)4 with NH3 is ten million times too slow, for no known reason, and Fe(CO)4 with H2, which changes spin, 20,000 times too fast. Its 20 activation energies are off by 7 kJ/mol (42%), which missed. In that order CCSD(T), which lacks that Ti case, is off by 6%, 16%, elevenfold, eightfold and 21%. Four more cases have no calculated rate. Nearly all the rates are of silanes and germanes, and none is of Mo, W, Ru, Rh or Ir, nor of an exchange between centres, a silylation, an addition to an oxo or a transfer of O.", "In 47 random cases with a rate, most of them small, a separate search from other random starts gave one over ten times higher in 1 (2%), by 300,000 times, and over ten times lower in 2.", "DFT refines only the potential's lowest saddle for a stage, unless that fails. "], "molecules": {"Pt(acac)2": {"spin": "singlet", "reacting_bonds": ["Pt–O 1.99 Å, order 0.60; summed over that group's 2 donor atoms, 1.21"], "charges_e": ["Pt +0.34"], "dipole_D": 0.0, "symmetry_number": 4}, "AlCl3": {"spin": "singlet", "reacting_bonds": ["Al–Cl 2.07 Å, order 1.27"], "charges_e": ["Al +0.54"], "dipole_D": 0.0, "symmetry_number": 6}, "Pt(acac)Cl": {"spin": "singlet", "reacting_bonds": ["Pt–Cl 2.22 Å, order 0.96"], "charges_e": ["Pt +0.23"], "dipole_D": 5.16, "symmetry_number": 1}, "Al(acac)Cl2": {"spin": "singlet", "reacting_bonds": ["Al–O 1.80 Å, order 0.78; summed over that group's 2 donor atoms, 1.56"], "charges_e": ["Al +0.47"], "dipole_D": 7.4, "symmetry_number": 2}}, "reaction_enthalpy_at_298_K_kJ_mol": {"ωB97M-V": -30.6, "PW6B95-D3(BJ)": -28.0, "PBE0-D3(BJ)": -22.2, "r²SCAN-D4": -6.5, "range": "24.1 kJ/mol, 110% of their mean size", "signs": "agree"}, "of_which_zero_point_kJ_mol": -5.8, "reaction_entropy_at_298_K_J_mol_K": 51.5, "ωB97M-V_reaction_free_energy_at_1_bar_kJ_mol": {"100 °C": -49.6, "200 °C": -54.6, "300 °C": -59.5, "400 °C": -64.4}, "paths": [{"whole_spin": "singlet", "tries": 336, "path": "The lowest found. A lower one may exist.", "stages": [{"saddle_between": "the reactants' complex and the products' complex, by descents in DFT", "imaginary_mode_cm-1": "185i", "enthalpy_over_the_free_reactants_at_298_K_kJ_mol": {"ωB97M-V": 8.9, "PBE0-D3(BJ)": 17.4, "r²SCAN-D4": 18.7, "range": "9.8 kJ/mol, 65% of their mean size", "signs": "agree"}, "of_which_zero_point_kJ_mol": 1.4, "entropy_at_298_K_J_mol_K": -178.2, "parting": ["Pt–O 1.98 Å, order 0.61; summed over that group's 2 donor atoms, 0.79", "Al–Cl 2.35 Å, order 0.73"], "forming": ["Pt–Cl 2.65 Å, order 0.37", "Al–O 1.87 Å, order 0.64"], "other_bonds_between_the_two": ["O–Al 1.98 Å, order 0.46"], "charge_on_the_first_reactants_atoms_e": 0.5, "structure_Å": "Pt 0.00 0.00 0.00; C 2.91 0.77 3.02; H 3.98 0.67 2.79; H 2.63 1.82 3.07; H 2.73 0.29 4.00; C 2.10 0.06 1.97; O 1.19 0.76 1.42; C 2.41 -1.31 1.69; H 3.24 -1.72 2.27; C 1.82 -2.17 0.79; C 2.28 -3.58 0.60; H 2.66 -3.68 -0.42; H 3.05 -3.85 1.33; H 1.41 -4.25 0.70; O 0.78 -1.83 0.06; C -2.14 3.51 -1.07; H -3.19 3.36 -0.76; H -2.14 4.06 -2.02; H -1.63 4.08 -0.29; C -1.49 2.15 -1.22; O -0.85 1.78 -0.19; C -1.71 1.46 -2.44; H -2.39 1.96 -3.13; C -1.22 0.24 -2.88; C -1.69 -0.38 -4.16; H -2.21 -1.32 -3.90; H -0.83 -0.65 -4.78; H -2.37 0.27 -4.72; O -0.31 -0.44 -2.25; Al -0.01 -2.20 -1.72; Cl 1.99 -2.22 -2.60; Cl -1.95 -1.73 -0.48; Cl -0.78 -4.02 -2.51"}], "lowest_complexes_found": [{"what": "the products' complex", "enthalpy_over_the_free_reactants_at_298_K_kJ_mol": {"ωB97M-V": -179.2, "PBE0-D3(BJ)": -177.6, "r²SCAN-D4": -170.4, "range": "8.8 kJ/mol, 5% of their mean size", "signs": "agree"}, "entropy_at_298_K_J_mol_K": -157.2, "parting": ["Pt–O 4.66 Å, order 0.00", "Al–Cl 2.33 Å, order 0.66"], "forming": ["Pt–Cl 2.30 Å, order 0.63", "Al–O 1.83 Å, order 0.76; summed over that group's 2 donor atoms, 1.49"], "other_bonds_between_the_two": ["Pt–Cl 2.30 Å, order 0.61"], "charge_on_the_first_reactants_atoms_e": 0.12}, {"what": "the reactants' complex", "enthalpy_over_the_free_reactants_at_298_K_kJ_mol": {"ωB97M-V": -128.8, "PW6B95-D3(BJ)": -124.7, "PBE0-D3(BJ)": -120.1, "r²SCAN-D4": -116.8, "range": "12.0 kJ/mol, 10% of their mean size", "signs": "agree"}, "entropy_at_298_K_J_mol_K": -167.3, "parting": ["Pt–O 2.01 Å, order 0.54; summed over that group's 2 donor atoms, 0.94", "Al–Cl 2.11 Å, order 1.11"], "forming": ["Pt–Cl 3.41 Å, order 0.05", "Al–O 1.88 Å, order 0.60"], "charge_on_the_first_reactants_atoms_e": 0.39}]}], "rates": {"°C": [100, 200, 300, 400], "log10_rate_constant_cm3_per_molecule_and_s": {"ωB97M-V": [-17.0, -16.6, -16.4, -16.1], "PBE0-D3(BJ)": [-18.2, -17.6, -17.1, -16.8], "r²SCAN-D4": [-18.4, -17.7, -17.2, -16.9], "range": [1.4, 1.1, 0.8, 0.8]}, "ωB97M-V_log10_chance_per_collision": [-7.4, -7.0, -6.8, -6.6], "ωB97M-V_limited_at_300_°C_by": "a saddle", "ωB97M-V_tunnelling_factor_at_the_highest_saddle": [1.0, 1.0, 1.0, 1.0]}, "doubts": ["Some of these results are doubtful; see the notes after them."], "notes_on_the_results": {"doubts": ["The singlet saddle didn't converge in PW6B95-D3(BJ).", "A complex didn't converge in PW6B95-D3(BJ).", "At 100 °C and 1 bar a complex's free energy in ωB97M-V is 70 kJ/mol under both the free reactants' and the products'. So once collisions have cooled it the pair can be held there, and the products may come far more slowly than this rate, which counts only free reactants."]}, "run_times": ["search over shapes, conformers and spins, with the learned potential OrbMol-v2 (29 atoms): 145 s on 16 vCPUs (AMD EPYC).", "ωB97X-D3(BJ) relaxations and vibrations, and single points in four functionals, in PySCF (29 atoms): 3,255 s on 16 vCPUs (AMD EPYC).", "search over shapes, conformers and spins, with the learned potential OrbMol-v2, 3 runs (4 to 17 atoms): 13 to 83 s each on 4 vCPUs (AMD EPYC, Intel Xeon).", "ωB97X-D3(BJ) relaxations and vibrations, and single points in four functionals, in PySCF (4 atoms): 68 s on 4 vCPUs (AMD EPYC).", "ωB97X-D3(BJ) relaxations and vibrations, and single points in four functionals, in PySCF, 2 runs (16 to 17 atoms): 1,246 to 6,272 s each on 8 vCPUs (AMD EPYC).", "search for a reaction's path, with the learned potential OrbMol-v2, 2 runs (33 atoms): 2,757 to 3,372 s each on 16 vCPUs (AMD EPYC).", "ωB97X-D3(BJ) saddle search and vibrations, and single points in four functionals, in PySCF (33 atoms): 28,387 s on 32 vCPUs (AMD EPYC).", "ωB97X-D3(BJ) relaxation of a complex, its vibrations, and single points in four functionals, in PySCF, 2 runs (33 atoms): 10,067 to 21,592 s each on 32 vCPUs (AMD EPYC)."]}